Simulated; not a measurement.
{"property": "nucleation of a metal on a surface: a small cluster, flat against heaped", "metal": "Au", "atoms": 4, "substrate": "bare Ge(100), with buckled dimers (p(2×2))", "series": ["Au clusters on bare Ge(100), with buckled dimers (p(2×2)), by the number of atoms", "Clusters of 4 atoms on bare Ge(100), with buckled dimers (p(2×2)), by the metal", "Clusters of 4 Au atoms, by the substrate"], "slab": "The slab was cut from the bulk crystal, with 7 atomic layers and an H-capped back. The lowest 2 layers and their H are held. Its cell has 72 atoms. The p(2×2) buckling stands in for the real face's closely related c(4×2).", "method": "Plane-wave PAW DFT, with a dipole correction, a 2×2 k-mesh shifted off Γ and 0.03 eV of Gaussian smearing, from which the energies are extrapolated to none. r²SCAN+rVV10 (cutoff 510 eV) chose the structures. PBEsol (510 eV) and rev-vdW-DF2 (510 eV) relaxed those again wherever they give a value, with no wider search. All are on r²SCAN+rVV10's lattice. HSE06+D3(BJ) (510 eV) gives single points on r²SCAN+rVV10's structures. In the DFT code each final energy had a search for lower electronic states with collinear spins, which doesn't try every magnetic order. There is no spin–orbit, zero-point or thermal term, and no vibrations were calculated. The free atom is in each method's lowest state, which needn't be the real atom's.", "search": "The learned potentials PET-MAD-S v1.6.0 and PET-OMat-S v1.0.0 (with D3) and a third one relaxed 450 random, grown and altered starts, and any that split or came within 4.3 Å of its periodic image was dropped. r²SCAN+rVV10 at 450 eV on a 1×1 k-mesh shifted off Γ began to relax 23 of their low structures, and went on with 10, of which 5 had the full settings. A potential also chose some of the relaxations' steps, but every structure here ends on DFT's own forces (at most 0.06 eV/Å, or 0.08 in the other relaxed methods). In PBEsol and rev-vdW-DF2 the lone adatom is a lower one, at another site or spin than the one that is printed, from a separate search for its diffusion in the same cell. The clusters had no such search, so that is left out of the agreement on the binding's sign.", "definitions": "A cluster is heaped if an atom sits on top of others, or stands over 1.2 Å above one and clearly further from the slab, so an upright one counts. Any other is called flat, and can be tilted, puckered or even three-dimensional. Either may be a saddle. One under which a bond of the slab has parted counts apart, as reacted. Reactions, alloying and defects weren't searched for. But for their difference, the energies are of the lower of flat and heaped, and a positive binding is a gain.", "known_errors": "This method missed our own marks against measurements. In r²SCAN+rVV10, dimers' binding on metals had a median error of 47% (0.09 eV; always guessing the measured median gives 34%), too strong in 6 of 14, with the right sign in 10 of 11 changes over 0.1 eV. Lone atoms' binding, nearly all on metals, had a median error of 26% (0.53 eV; always guessing the measured median gives 15%), too strong in 21 of 26, with the right sign in 48 of 62 changes over 0.1 eV. Whether the flat cluster of six is the lower gave the observed wetting in 50 of 59 pairs, and wrongly said 'wets' in 9 and 'does not wet' in 0, while guessing that metals alone are wetted gets 50. No nitride, silica or passivated face was among these. A search of twice the effort from another seed, on 25 random pairs of this sort, ended over 0.1 eV lower for 8 of 129 structures and as much higher for 1 (by at most 1.2 eV, or 11% of that one's binding against free atoms). It found 6 forms that the first hadn't, and missed 3. With a denser mesh (and a metal one layer thicker) or a wider sheet, the binding per atom of 12 clusters of four against free atoms moved by at most 0.09 eV (2%). Heaped less flat moved by at most 0.11 eV (10% of its mean size), but for one case whose new search missed the lowest heap, by 2.0 eV.", "doubts": ["Some of these results are doubtful; see the notes after them."], "note": "Its flat form's atoms differ in height by 1.1 Å, so that form isn't a level layer.", "energies_eV": {"heaped less flat, for the whole cluster (positive if flat is lower)": {"r²SCAN+rVV10": 0.55, "PBEsol": 0.59, "rev-vdW-DF2": 0.4, "HSE06+D3(BJ)": 0.59}, "binding per atom, against lone adatoms": {"r²SCAN+rVV10": 0.21, "PBEsol": 0.17, "rev-vdW-DF2": 0.06, "HSE06+D3(BJ)": 0.27}, "binding of the last atom, against a lone adatom": {"r²SCAN+rVV10": 0.36, "PBEsol": 0.45, "rev-vdW-DF2": 0.06}, "energy per atom over the bulk metal": {"r²SCAN+rVV10": 0.47, "PBEsol": 0.41, "rev-vdW-DF2": 0.38}, "binding per atom, against free atoms": {"r²SCAN+rVV10": 3.34, "PBEsol": 3.33, "rev-vdW-DF2": 2.99, "HSE06+D3(BJ)": 3.06}, "binding against two clusters, of 2 and 2 atoms": {"r²SCAN+rVV10": 0.47, "PBEsol": 1.01, "rev-vdW-DF2": 0.37, "HSE06+D3(BJ)": 0.73}}, "agreement_on_the_sign": {"heaped less flat, for the whole cluster (positive if flat is lower)": "all 4 methods agree", "binding per atom, against lone adatoms": "all 2 methods agree"}, "reacted_over_the_lowest_intact_in_r²SCAN+rVV10_eV": -0.53, "structures_in_r²SCAN+rVV10": {"surface_cell_ang": [[11.31, 0.0], [0.0, 11.31]], "flat": {"shape": "planar", "raised_atoms": 0, "distances_between_neighbours_ang": [2.62, 2.69, 2.75, 2.77, 2.83], "each_atom's_nearest_in_the_slab_ang": ["Ge 2.42", "Ge 2.41, Ge 2.62", "Ge 2.48, Ge 2.83", "Ge 2.41"], "heights_over_the_clean_slab's_highest_atom_but_H_ang": [1.26, 0.29, 0.88, 1.34], "largest_move_of_a_slab_atom_but_H_ang": 0.52, "bader_charge_e": -0.93, "atoms'_Hirshfeld_moments_muB": [0.0, 0.0, 0.0, 0.0], "moment_of_the_cell_muB": 0.0, "highest_filled_and_lowest_empty_level_on_the_mesh_from_the_vacuum_eV": [-5.17, -4.69], "binding_within_the_cluster_lifted_off_and_frozen_eV": 6.6, "binding_of_that_frozen_cluster_to_the_slab_eV": 6.78, "distance_to_its_periodic_image_ang": 7.1, "atoms_from_its_middle_ang": ["Au -0.24 1.24 0.32", "Au 2.15 0.77 -0.65", "Au 0.36 -1.35 -0.06", "Au -2.26 -0.65 0.40"], "nearest_slab_atoms_ang": ["Ge 3.16 -1.16 -1.69", "Ge -3.68 0.26 -1.32", "Ge -0.84 3.00 -1.24", "Ge 0.11 -3.60 -1.07", "Ge 4.05 1.24 -2.39", "Ge 1.07 -1.93 -2.75", "Ge -1.84 1.21 -2.66"]}, "heaped": {"shape": "three-dimensional", "raised_atoms": 1, "distances_between_neighbours_ang": [2.62, 2.68, 2.74, 2.83, 2.89, 2.98], "each_atom's_nearest_in_the_slab_ang": ["Ge 4.31", "Ge 2.47, Ge 2.51", "Ge 2.42", "Ge 2.38"], "heights_over_the_clean_slab's_highest_atom_but_H_ang": [3.0, 0.54, 1.22, 1.4], "largest_move_of_a_slab_atom_but_H_ang": 0.65, "bader_charge_e": -0.82, "atoms'_Hirshfeld_moments_muB": [0.0, 0.0, 0.0, 0.0], "moment_of_the_cell_muB": 0.0, "highest_filled_and_lowest_empty_level_on_the_mesh_from_the_vacuum_eV": [-4.89, -4.35], "binding_within_the_cluster_lifted_off_and_frozen_eV": 5.6, "binding_of_that_frozen_cluster_to_the_slab_eV": 7.23, "distance_to_its_periodic_image_ang": 8.5, "atoms_from_its_middle_ang": ["Au -0.40 0.41 1.46", "Au -1.19 0.82 -1.00", "Au 1.68 0.48 -0.32", "Au -0.09 -1.71 -0.14"], "nearest_slab_atoms_ang": ["Ge 0.57 -3.10 -1.95", "Ge 3.37 -0.29 -1.88", "Ge -3.37 0.84 -2.18", "Ge -1.02 1.83 -3.29", "Ge -0.14 3.46 -1.57"]}, "reacted": {"shape": "planar", "distances_between_neighbours_ang": [2.73, 2.73, 2.86, 2.9], "each_atom's_nearest_in_the_slab_ang": ["Ge 2.42", "Ge 2.46, Ge 2.81", "Ge 2.48, Ge 2.51", "Ge 2.44, Ge 2.44"], "heights_over_the_clean_slab's_highest_atom_but_H_ang": [1.04, 1.29, 0.82, 0.98], "slab_bonds_parted": {"Ge–Ge": 1}, "largest_move_of_a_slab_atom_but_H_ang": 1.26, "bader_charge_e": -1.17, "atoms'_Hirshfeld_moments_muB": [0.0, 0.0, 0.0, 0.0], "moment_of_the_cell_muB": 0.0, "highest_filled_and_lowest_empty_level_on_the_mesh_from_the_vacuum_eV": [-5.15, -4.58], "distance_to_its_periodic_image_ang": 6.0, "atoms_from_its_middle_ang": ["Au 2.56 -0.07 0.01", "Au 0.02 0.88 0.26", "Au 0.24 -1.80 -0.21", "Au -2.82 0.99 -0.05"], "nearest_slab_atoms_ang": ["Ge 4.26 -1.10 -1.38", "Ge -4.72 2.21 -0.98", "Ge -1.65 -0.65 -1.42", "Ge 0.49 2.67 -1.37", "Ge 1.34 -3.71 -1.36", "Ge -0.41 0.89 -2.87"]}}, "states_in_HSE06+D3(BJ)": {"flat": {"moment_of_the_cell_muB": 0.0, "highest_filled_and_lowest_empty_level_on_the_mesh_from_the_vacuum_eV": [-5.23, -4.46]}, "heaped": {"moment_of_the_cell_muB": 0.0, "highest_filled_and_lowest_empty_level_on_the_mesh_from_the_vacuum_eV": [-4.9, -4.06]}, "clean slab": {"band_edges_from_the_vacuum_on_a_2x2_mesh_through_Gamma_eV": [-5.05, -4.41]}, "D3's_part_of_heaped_less_flat_which_can_jump_with_coordination_eV": 0.24}, "lone_adatom": {"binding_against_the_free_atom_eV": {"r²SCAN+rVV10": 3.13, "PBEsol": 3.16, "rev-vdW-DF2": 2.93, "HSE06+D3(BJ)": 2.79}, "in_r²SCAN+rVV10": {"each_atom's_nearest_in_the_slab_ang": ["Ge 2.45, Ge 2.51"], "heights_over_the_clean_slab's_highest_atom_but_H_ang": [0.64], "largest_move_of_a_slab_atom_but_H_ang": 0.87, "bader_charge_e": -0.33, "atoms'_Hirshfeld_moments_muB": [0.0], "moment_of_the_cell_muB": 1.0, "highest_filled_and_lowest_empty_level_on_the_mesh_from_the_vacuum_eV": [-5.05, -4.57]}}, "free_atom's_unpaired_electrons": {"r²SCAN+rVV10": 1.0, "PBEsol": 1.0, "rev-vdW-DF2": 1.0, "HSE06+D3(BJ)": 1.0}, "bulk_metal_cohesive_energy_eV": {"r²SCAN+rVV10": 3.82, "PBEsol": 3.73, "rev-vdW-DF2": 3.37}, "clean_slab_in_r²SCAN+rVV10": {"band_edges_from_the_vacuum_on_a_2x2_mesh_through_Gamma_eV": [-4.95, -4.65]}, "other_runs": "Those of the lone adatom, the clean slab and the other references are in this pair's record of two atoms, and each smaller cluster's in its own.", "notes_on_the_results": {"doubts": ["Under the lone adatom, a slab atom over 4.5 Å away moved by 0.5 Å, so its energy may include a change of the surface itself.", "Under the flat cluster of 3, a slab atom over 4.5 Å away moved by 1.0 Å, so its energy may include a change of the surface itself.", "Under the heaped cluster of 3, a slab atom over 4.5 Å away moved by 0.6 Å, so its energy may include a change of the surface itself.", "An atom of the heaped cluster of 3 lies 0.7 Å below the slab's highest atom but H, and so in the surface or a hollow of it.", "With 3 and 4 Au a reacted structure lies lower in r²SCAN+rVV10, so the intact ones that the energies use are only metastable."]}, "run_times": ["relaxations with a learned potential, and not DFT, 5 runs (76 atoms): 1 to 15 s each on one shared H100.", "search for a cluster's structures on the learned potential PET-MAD-S v1.6.0 (76 atoms): 397 s on 8 vCPUs (AMD EPYC).", "search for a cluster's structures on the learned potential PET-OMat-S v1.0.0 (76 atoms): 341 s on 8 vCPUs (AMD EPYC).", "r²SCAN+rVV10 points of a first look at a cluster, in the DFT code, 13 runs (76 atoms): 108 to 289 s each on 8 vCPUs (AMD EPYC, AMD EPYC 9755, Intel Xeon).", "r²SCAN+rVV10 points of a first look at a cluster (first steps chosen on PET-MAD-S v1.6.0, corrected to them), in the DFT code, 5 runs (76 atoms): 163 to 589 s each on 8 vCPUs (AMD EPYC, AMD EPYC 9755, Intel Xeon).", "r²SCAN+rVV10 points of a first look at a cluster (first steps chosen on PET-OMat-S v1.0.0, corrected to them), in the DFT code, 5 runs (76 atoms): 120 to 208 s each on 8 vCPUs (AMD EPYC, AMD EPYC 9755, Intel Xeon).", "r²SCAN+rVV10 points that relax a cluster (first steps chosen on PET-MAD-S v1.6.0, corrected to them), in the DFT code, 5 runs (76 atoms): 76 to 630 s each on 8 vCPUs (AMD EPYC, AMD EPYC 9755, Intel Xeon).", "r²SCAN+rVV10 points that relax a cluster (first steps chosen on PET-OMat-S v1.0.0, corrected to them), in the DFT code, 3 runs (76 atoms): 101 to 407 s each on 8 vCPUs (AMD EPYC 9755, Intel Xeon).", "r²SCAN+rVV10 points that relax a cluster, in the DFT code (76 atoms): 64 s on 8 vCPUs (Intel Xeon).", "r²SCAN+rVV10 points that relax a cluster, with the search for lower states, in the DFT code, 2 runs (76 atoms): 757 to 1,002 s each on 16 vCPUs (Intel Xeon).", "r²SCAN+rVV10 points that relax a cluster, with the search for lower states (first steps chosen on PET-MAD-S v1.6.0, corrected to them), in the DFT code, 2 runs (76 atoms): 490 to 844 s each on 16 vCPUs (AMD EPYC, Intel Xeon).", "r²SCAN+rVV10 points that relax a cluster, with the search for lower states (first steps chosen on PET-OMat-S v1.0.0, corrected to them), in the DFT code (76 atoms): 354 s on 16 vCPUs (AMD EPYC).", "PBEsol points that relax a cluster, with the search for lower states, in the DFT code, 2 runs (76 atoms): 266 to 301 s each on 16 vCPUs (AMD EPYC).", "rev-vdW-DF2 points that relax a cluster, with the search for lower states, in the DFT code, 2 runs (76 atoms): 454 to 527 s each on 16 vCPUs (Intel Xeon).", "HSE06+D3(BJ) single point of a cluster on its slab, with the search for lower states, in the DFT code, 2 runs (76 atoms): 1,015 to 1,942 s each on 32 vCPUs (AMD EPYC, Intel Xeon).", "r²SCAN+rVV10 single points of a cluster lifted off its slab, with the search for lower states, in the DFT code, 2 runs (4 atoms): 122 to 187 s each on 8 vCPUs (Intel Xeon)."]}